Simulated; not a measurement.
{"series": "Thermal ALD on TiN(100) from TiI4", "what_changes": "the co-reactant", "about": "These values are gathered from the members' own records, and the series may have further members that aren't given here. A pair of members is compared in the methods that have both. The methods disagree on it if two put it in opposite orders, each by more than any stated margin, and it's otherwise too close to tell if one is within that margin. Signs are counted likewise. A percentage is null where the mean size is within the margin. Agreement between methods doesn't show that they're right.", "quantities": [{"quantity": "the width of the film's window of self-limited growth up to 400 °C, in K (25 for each temperature in it)", "methods_and_checks": ["Our own mean-field simulations of thermal ALD on one face of the film, every 25 °C from 50 to 650 °C, with rate constants from plane-wave DFT: rev-vdW-DF2's structures and vibrations, and each functional's single points. Doses are 10 Pa of the precursor for 2 s and 100 Pa of each co-reactant for 10 s. optB88-vdW is close kin to rev-vdW-DF2, and RPBE has no dispersion, which can give a molecule a false barrier to landing. The model has only the film's own surface and buries free carbon only where a quantity says so, so it can miss the decomposition that ends a real window. It assumes that by-products never return, so that an uphill cycle can run, that a dose of Si or B limits itself, and that just one layer of a compound film can react in a cycle, and mixes freely. It also assumes that H and a co-reactant's own species don't crowd the precursor's, though in DFT's layers they do. Many windows rest on that, so a note gives rev-vdW-DF2's value with shared crowding where it differs. Each cycle has its own list of steps, whose choice can change a carbon-bearing precursor's growth hundreds of times, and decide whether there is any. A full layer can jam, since a step's products need their whole size in it, which can give a false lack of growth. Growth can be very sensitive to those sizes: making one residue 7% smaller cut one cycle's a hundredfold, and giving fragments that differ only in H their own sizes, in place of one, moved some onsets by over 200 K, in several functionals alike. Growth counts as the film's where it's near its composition, the precursor doesn't go on depositing with its residues, and no one foreign solid stays favoured, with over one atom a nm² of its foreign elements on the face, through all the doses (in unlimited growth, the precursor's) of the last cycle, or of most of the last ones where they swing. One usually is after some dose, so a real film may be impure. Growth doesn't count as self-limited where a longer dose of the precursor, or of a co-reactant with Al or Zn, was found to raise the deposit steeply, to several layers. All four functionals put every checked deposition from a halide, a carbonyl or RuO4 too far uphill, by about half of its enthalpy's mean size, so a lack of growth, or etching, may be false even where they agree. This model missed our pass mark against published processes (70% of each outcome right, and temperatures within 50 K, better than guessing their median and 75% in order). So did an earlier version, whose cases guided its changes. It ran at its own doses, on flat faces, and is fitted to no case, but wasn't built blind to any. Growth counted, self-limited or not, at any temperature that the paper tried, unless one foreign solid stayed favoured. The figures are rev-vdW-DF2's. Its new cases are too few for a pass. Of 6 processes that grew the metal, it grew it in 3, but all of those are just old cases with one more dose. In 6 that grew an oxide or a nitride, it grew no metal, but nothing else either. For 7 precursors, its temperatures of decomposition were a mean 219 K from the published ones (42% of the absolute temperature; +162 K with its sign), or 120 K (23%; +40 K) if their carbon can become graphite, against 85 K for guessing their median. Many of the published ones are only upper bounds, and one is disputed. On the old cases, which are no test of the changes, it grew the metal in 19 of the 24 that did (RPBE in 4, and rev-vdW-DF2 in 2 if every adsorbate crowds every other), and wrongly in 3 of the 11 that didn't. It was off by 78 K (16%; +58 K) in 18 lowest reported temperatures of growth, against 47 K for guessing, and by 267 K (50%; +255 K) in 8 of decomposition, or 126 K (24%; +37 K) with graphite, against 86 K. Temperatures outside 50 to 650 °C count as those ends, and without graphite 9 of the 15 precursors didn't decompose below 650 °C. Most of the processes that grew the metal burn the ligands of Ru, Rh or Ir, and none confirms the model's growth from a chloride, or of a silicide or an aluminide. The model also missed our pass mark on published processes for Co, Cu, Ni, Pt, W and four nitrides, with no silicide or aluminide among them. They were listed beforehand, but the model was then changed after runs on closely related cycles, and a few weren't calculated. In rev-vdW-DF2 it grew the metal in 13 of 15 that did (7 if every adsorbate crowds every other, and 4 in RPBE), though two of those were only a Cu precursor's own decomposition. The count stayed at 13 until more of nitrogen's steps were added, which made it 14, but that came after these results had been seen, so the gain is no test. It grew the metal in just 2 of 12 more that had been set aside as poorer tests. It grew a conducting nitride in 2 of 10 that did, and only from 450 °C. Of 28 that gave an oxide, another nitride or nothing, it wrongly grew the conductor in 11 (4 with that crowding), and nothing in 14. With O₂ or O₃ as the only co-reactant, all 12 processes of Co, Cu, Ni and W really gave oxides, but it gave the metal in 7. It was off by a mean 122 K (23% of the absolute temperature; +89 K with its sign) in 11 lowest reported temperatures of growth, most of all on the nitrides, against 79 K for guessing their median. In 11 temperatures of decomposition, many only bounds and none on Cu or Ni, it was off by 264 K (51%; +264 K), or 135 K (26%; +84 K) with graphite, against 66 K. Those figures count as 650 °C the 2 that didn't grow below that, and the 7 that didn't decompose (1 with graphite)."], "members": [{"member": "(CH3)2NNH2", "note": "With shared crowding, 0 K. On a nitride the model has only some of the states through which a real cycle may run, and the metal has to lose its halogens and organic ligands before it joins the film. That can decide the outcome, so a lack of growth may be false.", "rev-vdW-DF2": 25.0, "r²SCAN+rVV10": 0.0, "optB88-vdW": 25.0, "RPBE": 0.0}, {"member": "(CH3)3CNH2", "note": "On a nitride the model has only some of the states through which a real cycle may run, and the metal has to lose its halogens and organic ligands before it joins the film. That can decide the outcome, so a lack of growth may be false.", "rev-vdW-DF2": 0.0, "r²SCAN+rVV10": 0.0, "optB88-vdW": 0.0, "RPBE": 0.0}, {"member": "H2 and then NH3", "note": "On a nitride the model has only some of the states through which a real cycle may run, and the metal has to lose its halogens and organic ligands before it joins the film. That can decide the outcome, so a lack of growth may be false. Whether the film grows up to 400 °C in rev-vdW-DF2 is reversed if a metal atom can join or leave the film with one halogen, as at a kink.", "rev-vdW-DF2": 0.0, "r²SCAN+rVV10": 0.0, "optB88-vdW": 0.0, "RPBE": 0.0}, {"member": "N2H4", "note": "On a nitride the model has only some of the states through which a real cycle may run, and the metal has to lose its halogens and organic ligands before it joins the film. That can decide the outcome, so a lack of growth may be false. Whether the film grows up to 400 °C in rev-vdW-DF2 is reversed if a metal atom can join or leave the film with one halogen, as at a kink.", "rev-vdW-DF2": 0.0, "r²SCAN+rVV10": 0.0, "optB88-vdW": 0.0, "RPBE": 0.0}, {"member": "NH3", "note": "On a nitride the model has only some of the states through which a real cycle may run, and the metal has to lose its halogens and organic ligands before it joins the film. That can decide the outcome, so a lack of growth may be false.", "rev-vdW-DF2": 0.0, "r²SCAN+rVV10": 0.0, "optB88-vdW": 0.0, "RPBE": 0.0}, {"member": "NH3 and then H2", "note": "On a nitride the model has only some of the states through which a real cycle may run, and the metal has to lose its halogens and organic ligands before it joins the film. That can decide the outcome, so a lack of growth may be false. Whether the film grows up to 400 °C in rev-vdW-DF2 is reversed if a metal atom can join or leave the film with one halogen, as at a kink.", "rev-vdW-DF2": 0.0, "r²SCAN+rVV10": 0.0, "optB88-vdW": 0.0, "RPBE": 0.0}], "agreement": {"margin": 25.0, "all methods but RPBE": {"on_each_member's_sign": {"agree": 0, "disagree": 0, "too_close_to_tell": 6}, "on_each_pair's_order": {"agree": 0, "disagree": 0, "too_close_to_tell": 15}}, "all methods": {"on_each_member's_sign": {"agree": 0, "disagree": 0, "too_close_to_tell": 6}, "on_each_pair's_order": {"agree": 0, "disagree": 0, "too_close_to_tell": 15}}, "r²SCAN+rVV10 against rev-vdW-DF2": {"on_each_member's_sign": {"agree": 0, "disagree": 0, "too_close_to_tell": 6}, "on_each_pair's_order": {"agree": 0, "disagree": 0, "too_close_to_tell": 15}, "mean_difference": -4.17, "mean_absolute_difference_as_percent_of_the_mean_size": null, "mean_absolute_difference_in_changes_between_members_as_percent_of_their_mean_size": null}, "optB88-vdW against rev-vdW-DF2": {"on_each_member's_sign": {"agree": 0, "disagree": 0, "too_close_to_tell": 6}, "on_each_pair's_order": {"agree": 0, "disagree": 0, "too_close_to_tell": 15}, "mean_difference": 0.0, "mean_absolute_difference_as_percent_of_the_mean_size": null, "mean_absolute_difference_in_changes_between_members_as_percent_of_their_mean_size": null}, "RPBE against rev-vdW-DF2": {"on_each_member's_sign": {"agree": 0, "disagree": 0, "too_close_to_tell": 6}, "on_each_pair's_order": {"agree": 0, "disagree": 0, "too_close_to_tell": 15}, "mean_difference": -4.17, "mean_absolute_difference_as_percent_of_the_mean_size": null, "mean_absolute_difference_in_changes_between_members_as_percent_of_their_mean_size": null}}}]}